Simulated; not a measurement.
{"formula": "Ti2Se9", "space_group": "P-1", "property": "surface energy and band edges", "of": {"face": "(1 -1 0)", "termination": "Se, with Se at 0.65 Å and Se at 0.87 Å beneath it as cut"}, "method": {"name": "r²SCAN+rVV10 on a slab", "program": "dft"}, "notes": ["The cut breaks no bond between nearest neighbours.", "The slab is bare and stoichiometric. A learned potential (PET-OMat) chose its cut and starting positions, from which r²SCAN+rVV10 relaxed it."], "caution": "Some of these results are doubtful; see the notes after them.", "values": {"surface_energy_J_per_m2": null, "ionisation_energy_eV": null, "electron_affinity_eV": null}, "structure": {"cell": {"a": 8.189, "b": 8.294, "c": 8.43, "alpha": 97.52, "beta": 95.21, "gamma": 91.06}, "sites": [["Ti", "2i", 0.0893, 0.1491, 0.1152], ["Ti", "2i", 0.4052, 0.3899, 0.3499], ["Se", "2i", 0.052, 0.5897, 0.7731], ["Se", "2i", 0.0812, 0.8414, 0.1611], ["Se", "2i", 0.1125, 0.281, 0.4156], ["Se", "2i", 0.1638, 0.0224, 0.8252], ["Se", "2i", 0.2258, 0.4277, 0.0881], ["Se", "2i", 0.3116, 0.6641, 0.508], ["Se", "2i", 0.4079, 0.0942, 0.1949], ["Se", "2i", 0.468, 0.3154, 0.6459], ["Se", "2i", 0.4758, 0.6923, 0.9214]], "relaxed_in": "r²SCAN+rVV10", "starting_structure": "a guess, made by putting other elements into another crystal's structure, and relaxing or resizing it with learned potentials", "slab": {"atoms": 44, "thickness_A": 11.8, "surface_cell": {"a": 8.43, "b": 11.55, "gamma": 80.9}}}, "ground_state": {"method": "r²SCAN+rVV10", "program": "dft", "energy_above_hull_meV_per_atom": 26, "magnetic_order": "none"}, "notes_on_the_results": {"notes": ["More than 3.5 Å below the face, neighbouring atoms move 0.5 Å against each other as the slab relaxes, so it may no longer be a piece of this crystal. So its figures are unreliable, and none is given as a value.", "The remaining notes are on the crystal's structure and ground state.", "At its size, the gap in r²SCAN+rVV10 is typically 20 to 40% too narrow, by our tests, and can be under half the real one."], "on_the_method": {"known_error": "None applies, since it gives no value."}}, "run_times": {"this_property": ["The learned potential PET-OMat, first guess at the structure, which DFT may not use (22 atoms): 12 s on 4 vCPUs (AMD EPYC).", "The learned potential PET-OMat, screening and relaxations of candidate slabs, 4 runs: from 2.0 min (at most 128 atoms, 1 face) to 8.3 min (at most 128 atoms, 14 faces) on 16 vCPUs, summing to 19 min.", "r²SCAN+rVV10 relaxation in a fixed cell, 5 runs (6 k-points, cell with vacuum): from 46 s (44 atoms, 7 steps) to 1.9 min (44 atoms, 13 steps) on 16 vCPUs (Intel Xeon), summing to 7.0 min.", "r²SCAN+rVV10 single point, 10 runs: from 10 s (44 atoms, 4 k-points, cell with vacuum) to 89 s (66 atoms, 12 k-points, cell with vacuum) on 16 vCPUs, summing to 7.2 min.", "r²SCAN+rVV10 single point with band energies, 4 runs: from 16 s (22 atoms, 36 k-points, bands at 1 k-point) to 3.4 min (66 atoms, 12 k-points, bands at 17 k-points, cell with vacuum) on 16 vCPUs (Intel Xeon), summing to 6.7 min.", "HSE06 single point with band energies (22 atoms, 24 k-points, bands at 4 k-points): 52 s on 32 vCPUs (Intel Xeon).", "HSE06 single point, 2 runs (44 atoms, 4 k-points, cell with vacuum): 2.7 to 2.9 min each on 16 vCPUs (Intel Xeon).", "Together these used 13 vCPU-hours.", "These runs were for 3 cuts of its faces together."]}}